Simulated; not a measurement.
{"formula": "Ca3La4O9", "space_group": "R3", "property": "surface energy and band edges", "of": {"face": "(1 0 -1 4)", "terminations": ["LaO, with O at 0.70 Å beneath it as cut", "CaO, with O at 0.68 Å beneath it as cut"]}, "method": {"name": "r²SCAN on a slab", "program": "dft"}, "notes": ["The cut breaks 10.3 Ca–O (2.29 to 2.85 Å) and 10.3 La–O (2.28 to 2.92 Å) bonds per nm², for the two new faces together.", "The slab's two sides differ, so its energy and stress are their means, and any pair of numbers is in the order of the terminations.", "The slab is bare and stoichiometric. A learned potential (PET-OMat) chose its cut.", "The remaining notes are on the crystal's structure and ground state.", "The gap in r²SCAN is typically 20 to 30% too narrow, by our tests."], "caution": "Some of these results are doubtful; see the notes after them.", "structure": {"cell": {"a": 6.029, "c": 26.612}, "sites": [["Ca", "3a", 0, 0, 0], ["Ca", "3a", 0, 0, 0.1808], ["Ca", "3a", 0, 0, 0.5635], ["La", "3a", 0, 0, 0.3064], ["La", "3a", 0, 0, 0.4365], ["La", "3a", 0, 0, 0.7376], ["La", "3a", 0, 0, 0.8722], ["O", "9b", 0.0229, 0.6668, 0.036], ["O", "9b", 0.0269, 0.3381, 0.9225], ["O", "9b", 0.0233, 0.6948, 0.4857]], "relaxed_in": "r²SCAN", "starting_structure": "a guess, made by putting other elements into a known structure and scaling its cell", "slab": {"atoms": 80, "thickness_A": 20.5, "surface_cell": {"a": 6.03, "b": 11.28, "gamma": 90.0}}}, "values": {"mean_surface_energy_J_per_m2": null, "ionisation_energy_eV": null, "electron_affinity_eV": null}, "ground_state": {"method": "r²SCAN", "program": "dft", "energy_above_hull_meV_per_atom": 186, "magnetic_order": "none"}, "notes_on_the_results": {"notes": ["Those differ slightly, which adds to the error of any difference between the runs, and can by itself fail a check.", "As cut, the slab has an electric field inside, from a polar cut or from charge that passes between its sides, and it wasn't relaxed. Another termination of this face needn't have one. Such a field tilts a slab's levels, and makes its energy depend on its thickness. So its figures are unreliable, and none is given as a value.", "The remaining notes are on the crystal's structure and ground state.", "The crystal's relaxation moved far from the starting structure."], "on_the_method": {"known_error": "None applies, since it gives no value."}}, "run_times": {"this_property": ["The learned potential PET-OMat, first guess at the structure, which DFT may not use (16 atoms): 8 s on 4 vCPUs (Intel Xeon).", "The learned potential PET-OMat, screening and relaxations of candidate slabs, 5 runs (at most 128 atoms): from 2.1 min (1 face) to 18 min (15 faces) on 16 vCPUs (AMD EPYC), summing to 32 min.", "r²SCAN single point, 2 runs (48 atoms, cell with vacuum): 57 s (16 k-points) and 2.9 min (81 k-points) on 16 vCPUs (AMD EPYC).", "r²SCAN single point, 5 runs (16 atoms): from 22 s (48 k-points) to 28 s (60 k-points) on 4 vCPUs (AMD EPYC), summing to 2.0 min.", "r²SCAN single point, 17 runs: from 10 s (32 atoms, 24 k-points) to 8.6 min (80 atoms, 54 k-points, cell with vacuum) on 16 vCPUs (AMD EPYC), summing to 37 min.", "r²SCAN relaxation in a fixed cell, 3 runs (cell with vacuum): from 97 s (96 atoms, 3 k-points, 8 steps) to 4.8 min (144 atoms, 3 k-points, 13 steps) on 16 vCPUs (AMD EPYC), summing to 8.6 min.", "r²SCAN single point with band energies (144 atoms, 4 k-points, bands at 11 k-points, cell with vacuum): 4.5 min on 16 vCPUs (AMD EPYC).", "r²SCAN single point with band energies, 2 runs (16 atoms, bands at 1 k-point): 8 s (32 k-points) and 8 s (25 k-points) on 4 vCPUs (AMD EPYC).", "HSE06 single point with band energies (16 atoms, 25 k-points, bands at 2 k-points): 23 s on 16 vCPUs (AMD EPYC).", "Together these used 23 vCPU-hours.", "These runs were for 8 cuts of its faces together."]}}